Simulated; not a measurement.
{"property": "how strain changes a point defect's energies", "host": "wurtzite AlN", "formula": "AlN", "defect": "an interstitial O", "symbol": "O_i", "method": "Plane-wave PAW DFT, in a supercell of 300 sites with one k-point at Γ, Gaussian smearing of 0.01 eV and no symmetry, at 0 K and without vibrations, dispersion or spin–orbit coupling. Each charge starts from its own lowest site, structure and spin, which a search of many sites, rebonded shapes and random moves had found in r²SCAN and HSE06, without strain. HSE06 relaxed the atoms to 0.005 eV/Å without strain, and to 0.01 at each strain of the series. DD-r²SCAN and r²SCAN each moved the atoms again, without strain. Each method has its own lattice and elastic constants, and its cutoff's middle is 510 eV in HSE06, 570 eV in DD-r²SCAN and 570 eV in r²SCAN. DD-r²SCAN is a dielectric-dependent global hybrid on r²SCAN, whose 23.6% of exact exchange is the inverse of r²SCAN's optical permittivity. G₀W₀ gives only the slope of the host's gap, on r²SCAN's orbitals and lattice and among 6×6×2 k-points, and warned that its gap or screening isn't converged. Each relaxed cell was searched for lower electronic states, with an open shell's net spin held. A strained one starts from the unstrained structure and magnetic order, so another form may come lower under strain. Dipoles come from the stress less the perfect supercell's, averaged over the defect's own symmetry. Charged formation energies have Kumagai and Oba's correction, with r²SCAN's static permittivity and its slope in the strain. Their dipoles take the band edge's own slope, in place of the program's estimated offset.", "known_error": "Against measurements, and as a share of their mean size, HSE06 missed the volumes of 12 dopants in Si, Ge, GaAs and diamond by 20% on average, the pressure shifts of 16 levels in Si, Ge, GaAs and InP by 19%, and the traceless dipoles of 6 defects in Si and diamond by 26%, with every clear sign right. Most of those levels' shifts are largely the band's own. No other host was checked, and so no oxide or nitride.", "definitions": "Strain and stress are positive in tension. The conventional cell's a lies along x and its b in the plane of x and y, and tensors are listed as xx, yy, zz, yz, xz and xy. The elastic dipole is minus the formation energy's slope in the strain, with the atoms' chemical potentials fixed. The relaxation volume is that energy's slope in the pressure, where 1 Å³ is 6.24 meV/GPa. It's the crystal's change of volume at a fixed number of sites. An atom's listed neighbours are only its nearest, and may leave out bonds that are over about a tenth longer. A charged defect's values depend on where its electrons go, and have the Fermi level tied to the valence band's top unless they name the conduction band. Where a strain splits either edge, dipoles and slopes take its mean, while the series takes the highest valence state and the lowest conduction one. Under biaxial strain the crystal is a film on the named plane with a free face, and under uniaxial stress a bar along the named direction with free sides, both by linear elasticity. Slopes are for the printed orientation under each equivalent plane or direction. The series takes at each sign the one that lowers the energy most, as if the defect could turn. Each charge is oriented and turned by itself, so the difference of two charges' printed slopes needn't be a level's. The values hold only for the printed form and its copies under the host's symmetry. Any form on an unlike site or along an unlike bond (basal instead of along c, or the reverse) wasn't strained, though it can lie close in energy and have slopes of the other sign.", "notes": ["At the charge +1: The search met a lower arrangement of the same atoms, as another defect or with the host rebuilt, so this one is only metastable."], "host_crystal": {"space_group": "P6_3mc", "a_b_c_Å": {"HSE06": [3.105, 3.105, 4.968], "DD-r²SCAN": [3.094, 3.094, 4.951], "r²SCAN": [3.107, 3.107, 4.979]}, "volume_per_atom_Å3": {"HSE06": 10.37, "DD-r²SCAN": 10.26, "r²SCAN": 10.41}, "bulk_modulus_GPa": {"HSE06": 212, "DD-r²SCAN": 220, "r²SCAN": 210}, "elastic_constants_in_HSE06_GPa": {"C11": 406, "C12": 140, "C13": 110, "C33": 381, "C44": 123, "C66": 133}, "band_gap_eV": {"HSE06": 5.62, "DD-r²SCAN": 6.79, "r²SCAN": 4.91}, "gap_under_pressure_meV_per_GPa": {"HSE06": 43.7, "DD-r²SCAN": 43.8, "r²SCAN": 42.1, "G₀W₀": 47.5}, "dipole_to_add_per_unit_charge_for_the_conduction_band_in_HSE06_eV": [12.2, 12.2, 4.4, 0.0, 0.0, 0.0]}, "states": [{"charge": 1, "net_spin_μB": 1, "structure_in_HSE06": {"point_group_within_0.04_Å": "m", "in_words": "One O has 1 N at 1.35 Å and 2 Al at 1.84 to 1.85 Å, and lies 0.74 Å from a site of N, which in the perfect crystal has 4 neighbours at a mean 1.89 Å. One N has 1 O at 1.35 Å and 2 Al at 1.87 Å, and lies 0.62 Å from a site of N, which in the perfect crystal has 4 neighbours at a mean 1.89 Å. The host's other largest moves are Al by 0.37 Å. The largest moments, in μB, are 0.61 on N and 0.14 on O.", "nearest_atoms_Å": ["N 0.00 0.54 0.41", "O 0.00 -0.54 -0.41", "Al 0.00 -2.04 0.66", "Al 0.00 -0.07 -2.19", "Al 1.75 1.09 0.78", "Al -1.75 1.09 0.78"]}, "Bader_charges_and_volumes_in_HSE06": "O -1.08 e and 10.6 Å³; N -0.81 e and 11.4 Å³; the perfect host's Al +2.48 e and 3.7 Å³; the perfect host's N -2.48 e and 17.0 Å³", "elastic_dipole_eV": {"HSE06": [8.1, 15.3, 18.0, 4.4, 0.0, 0.0], "DD-r²SCAN": [8.2, 15.8, 18.4, 4.7, 0.0, 0.0], "r²SCAN": [8.2, 15.4, 18.1, 4.4, 0.0, 0.0]}, "relaxation_volume_Å3": {"HSE06": 10.6, "DD-r²SCAN": 10.5, "r²SCAN": 10.8}, "relaxation_volume_with_the_Fermi_level_at_the_conduction_band_Å3": {"HSE06": 17.6, "DD-r²SCAN": 17.5, "r²SCAN": 17.6}, "slopes_of_the_formation_energy": {"meV_per_%_of_biaxial_strain": {"(0 0 1)": {"HSE06": -130, "DD-r²SCAN": -137, "r²SCAN": -136}}, "meV_per_%_of_strain_under_uniaxial_stress": {"[1 0 0]": {"HSE06": 0, "DD-r²SCAN": 1, "r²SCAN": -2}, "[1 1 0], [0 1 0]": {"HSE06": -70, "DD-r²SCAN": -73, "r²SCAN": -72}}}}, {"charge": 0, "net_spin_μB": 0, "structure_in_HSE06": {"point_group_within_0.1_Å": "m", "in_words": "One O lies between the sites, with 1 N at 1.44 Å and 2 Al at 1.74 to 1.82 Å. One N has 1 O at 1.44 Å, 2 Al at 1.84 Å and 1 Al at 2.01 Å, and lies 0.54 Å from a site of N, which in the perfect crystal has 4 neighbours at a mean 1.89 Å. The host's other largest moves are Al by 0.47 Å.", "nearest_atoms_Å": ["N 0.33 -0.19 0.61", "O -0.33 0.19 -0.61", "Al 0.13 -0.08 -2.26", "Al -1.40 0.81 0.73", "Al 1.86 0.82 0.80", "Al 0.22 -2.02 0.80"]}, "Bader_charges_and_volumes_in_HSE06": "O -1.16 e and 10.5 Å³; N -1.46 e and 12.8 Å³", "elastic_dipole_eV": {"HSE06": [11.0, 8.5, 16.5, -0.6, 1.1, -2.2], "DD-r²SCAN": [11.3, 8.6, 17.0, -0.7, 1.3, -2.3], "r²SCAN": [11.0, 8.4, 16.7, -0.6, 1.1, -2.2]}, "relaxation_volume_Å3": {"HSE06": 9.3, "DD-r²SCAN": 9.2, "r²SCAN": 9.4}, "slopes_of_the_formation_energy": {"meV_per_%_of_biaxial_strain": {"(0 0 1)": {"HSE06": -99, "DD-r²SCAN": -103, "r²SCAN": -102}}, "meV_per_%_of_strain_under_uniaxial_stress": {"[1 0 0], [0 1 0]": {"HSE06": -52, "DD-r²SCAN": -54, "r²SCAN": -53}, "[1 1 0]": {"HSE06": -3, "DD-r²SCAN": -3, "r²SCAN": -4}}}}, {"charge": -2, "net_spin_μB": 0, "structure_in_HSE06": {"point_group_within_0.1_Å": "3m", "in_words": "One O lies between the sites, with 3 Al at 1.79 Å.", "nearest_atoms_Å": ["O 0.00 0.00 0.00", "Al 1.43 0.82 -0.70", "Al 0.00 -1.65 -0.70", "Al -1.43 0.82 -0.70"]}, "Bader_charges_and_volumes_in_HSE06": "O -1.77 e and 10.0 Å³", "elastic_dipole_eV": {"HSE06": [20.8, 20.8, 3.1, 0.0, 0.0, 0.0], "DD-r²SCAN": [21.5, 21.5, 3.8, 0.0, 0.0, 0.0], "r²SCAN": [20.7, 20.7, 3.4, 0.0, 0.0, 0.0]}, "relaxation_volume_Å3": {"HSE06": 10.7, "DD-r²SCAN": 10.8, "r²SCAN": 10.9}, "relaxation_volume_with_the_Fermi_level_at_the_conduction_band_Å3": {"HSE06": -3.3, "DD-r²SCAN": -3.3, "r²SCAN": -2.6}, "slopes_of_the_formation_energy": {"meV_per_%_of_biaxial_strain": {"(0 0 1)": {"HSE06": -398, "DD-r²SCAN": -409, "r²SCAN": -395}}, "meV_per_%_of_strain_under_uniaxial_stress": {"[1 0 0], [1 1 0], [0 1 0]": {"HSE06": -141, "DD-r²SCAN": -145, "r²SCAN": -141}}}}], "levels": [{"transition": "(+1/0)", "above_the_valence_band_eV": {"HSE06": 1.08, "DD-r²SCAN": 1.59, "r²SCAN": 0.54}, "growth_of_its_distance_from_the_valence_band_meV_per_GPa": {"HSE06": -8, "DD-r²SCAN": -8, "r²SCAN": -9}, "growth_of_its_distance_from_the_conduction_band_meV_per_GPa": {"HSE06": 52, "DD-r²SCAN": 52, "r²SCAN": 51}}, {"transition": "(0/-2)", "above_the_valence_band_eV": {"HSE06": 3.33, "DD-r²SCAN": 3.81, "r²SCAN": 2.71}, "growth_of_its_distance_from_the_valence_band_meV_per_GPa": {"HSE06": 4, "DD-r²SCAN": 5, "r²SCAN": 4}, "growth_of_its_distance_from_the_conduction_band_meV_per_GPa": {"HSE06": 39, "DD-r²SCAN": 39, "r²SCAN": 38}}], "agreement_of_the_methods": "Each of the defect's volumes and slopes has 3 methods. Of the 15 that aren't close to zero, they agree on every sign, and their range is a median 3% of the largest size. They agree on the order of the charges' volumes.", "series_in_HSE06": {"hydrostatic_pressure": {"volume_change_%": [-1.5, 0.0, 1.5], "pressure_GPa": [3.27, 0.0, -3.08], "band_gap_eV": [5.761, 5.623, 5.485], "charge_+1": {"change_in_formation_energy_meV": [214, 0, -207], "the_same_at_the_conduction_band_meV": [353, 0, -345], "mean_distance_from_O_to_its_1_nearest_N_Å": [1.347, 1.35, 1.352]}, "charge_0": {"change_in_formation_energy_meV": [187, 0, -182], "mean_distance_from_O_to_its_1_nearest_N_Å": [1.438, 1.441, 1.444]}, "charge_-2": {"change_in_formation_energy_meV": [209, 0, -211], "mean_distance_from_O_to_its_3_nearest_Al_Å": [1.797, 1.792, 1.789]}, "(+1/0)_above_the_valence_band_eV": [1.05, 1.078, 1.103], "(0/-2)_above_the_valence_band_eV": [3.336, 3.325, 3.311]}, "biaxial_strain_on_(0 0 1)": {"strain_%": [-2.0, -1.0, 0.0, 1.0, 2.0], "stress_GPa": [-10.51, -5.05, 0.0, 4.65, 8.92], "volume_change_per_unit_strain": 1.42, "band_gap_eV": [6.014, 5.84, 5.623, 5.405, 5.189], "rise_of_the_valence_top_beyond_its_mean_slope_meV": [28, -2, 0, -4, -15], "charge_+1": {"change_in_formation_energy_meV": [275, 125, 0, -136, -279], "the_same_at_the_conduction_band_meV": [666, 343, 0, -353, -713], "mean_distance_from_O_to_its_1_nearest_N_Å": [1.345, 1.348, 1.35, 1.352, 1.354]}, "charge_0": {"change_in_formation_energy_meV": [167, 91, 0, -110, -276], "mean_distance_from_O_to_its_1_nearest_N_Å": [1.433, 1.437, 1.441, 1.445, 1.448]}, "charge_-2": {"change_in_formation_energy_meV": [735, 402, 0, -393, -777], "mean_distance_from_O_to_its_3_nearest_Al_Å": [1.772, 1.783, 1.792, 1.801, 1.809]}, "(+1/0)_above_the_valence_band_eV": [0.97, 1.043, 1.078, 1.103, 1.081], "(0/-2)_above_the_valence_band_eV": [3.609, 3.481, 3.325, 3.184, 3.074]}, "uniaxial_stress_along_[1 0 0]_unless_another_is_named": {"strain_%": [-1.0, 0.0, 1.0], "stress_GPa": [-3.53, 0.0, 3.35], "volume_change_per_unit_strain": 0.51, "band_gap_eV": [5.698, 5.623, 5.544], "charge_+1": {"direction": ["[1 0 0]", null, "[1 1 0]"], "change_in_formation_energy_meV": [-2, 0, -72], "the_same_at_the_conduction_band_meV": [73, 0, -150], "mean_distance_from_O_to_its_1_nearest_N_Å": [1.348, 1.35, 1.35]}, "charge_0": {"direction": ["[1 1 0]", null, "[1 0 0]"], "change_in_formation_energy_meV": [1, 0, -54], "mean_distance_from_O_to_its_1_nearest_N_Å": [1.439, 1.441, 1.442]}, "charge_-2": {"change_in_formation_energy_meV": [139, 0, -144], "mean_distance_from_O_to_its_3_nearest_Al_Å": [1.79, 1.792, 1.797]}, "(+1/0)_above_the_valence_band_eV": [1.081, 1.078, 1.095], "(0/-2)_above_the_valence_band_eV": [3.394, 3.325, 3.28]}}, "run_times": ["HSE06 relaxation and search for lower states of the perfect supercell, in the DFT code (300 atoms): 30 s on one H100.", "HSE06 relaxation and search for lower states, in the DFT code, 3 runs (301 atoms): 29 to 38 s each on one H200.", "HSE06 relaxations and searches for lower states under strain of the perfect supercell, in the DFT code, 4 runs (300 atoms): 50 to 97 s each on one H200.", "HSE06 relaxations and searches for lower states under strain, in the DFT code, 3 runs (301 atoms): 180 to 207 s each on one H200.", "DD-r²SCAN relaxation and search for lower states of the perfect supercell, in the DFT code (300 atoms): 43 s on one H200.", "DD-r²SCAN relaxation and search for lower states, in the DFT code, 3 runs (301 atoms): 43 to 55 s each on one H200.", "r²SCAN relaxation and search for lower states of the perfect supercell, in the DFT code (300 atoms): 66 s on 16 vCPUs (AMD EPYC).", "r²SCAN relaxation and search for lower states, in the DFT code, 3 runs (301 atoms): 110 to 197 s each on 16 vCPUs (AMD EPYC)."]}